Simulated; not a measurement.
{"formula": "FrNbS4", "space_group": "C2/c", "property": "band gap", "method": {"name": "HSE06, without phonons or spin–orbit coupling, but for the values that name the coupling", "program": "dft", "known_error": "In our tests on 150 semiconductors to which it gave 1 to 4 eV, HSE06 missed the measured gap by 0.3 eV on average, and was up to about 1 eV too narrow in ionic ones."}, "notes": ["The change that spin–orbit coupling makes to the gap is from HSE06 made self-consistent with it.", "Coordinates of k are in the reciprocal axes of the conventional cell.", "The remaining notes are on the crystal's structure and ground state.", "Nearly all the compounds of Fr from which the hull is built are copies of like elements' compounds, so a missing competing phase is likelier than usual."], "caution": "The crystal's structure or ground state is in some doubt; see the notes after the results.", "values": {"band_gap_eV": 1.69, "gap_type": "direct", "valence_top_at": "zone-boundary point k = (0, 1, 0)", "conduction_bottom_at": "zone-boundary point k = (0, 1, 0)", "least_direct_gap_eV": 1.69, "band_gap_with_spin_orbit_eV": 1.69, "least_direct_gap_with_spin_orbit_eV": 1.69}, "structure": {"cell": {"a": 8.422, "b": 14.618, "c": 6.559, "beta": 89.83}, "sites": [["Fr", "4e", 0, 0.1328, 0.25], ["Nb", "4e", 0, 0.5532, 0.25], ["S", "8f", 0.0835, 0.2989, 0.6346], ["S", "8f", 0.1937, 0.4917, 0.4677]], "relaxed_in": "r²SCAN+rVV10", "starting_structure": "a guess, made by putting other elements into another crystal's structure, with its cell estimated from like compounds, by learned potentials and a fit to DFT's volumes"}, "ground_state": {"method": "r²SCAN+rVV10", "program": "dft", "energy_above_hull_meV_per_atom": 75, "band_gap_eV": 1.16, "band_gap_with_spin_orbit_eV": 1.15, "magnetic_order": "none"}, "notes_on_the_results": {"notes": ["The remaining notes are on the crystal's structure and ground state.", "Started from a learned potential's guess instead, DFT relaxes the crystal into another form, with space group C2/c and 29.96 Å³ per atom, which is 26 meV per atom lower, and which the energy above the hull doesn't count."]}, "run_times": {"this_property": ["HSE06 single point with band energies (12 atoms, 45 k-points, bands at 6 k-points): 28 s on 32 vCPUs (Intel Xeon).", "HSE06 single point with band energies (12 atoms, 12 k-points, bands at 1 k-point): 6 s on 16 vCPUs (AMD EPYC).", "HSE06+SOC single point with band energies (12 atoms, 12 k-points, bands at 1 k-point): 6.3 min on 32 vCPUs (Intel Xeon).", "Together these used 3.6 vCPU-hours."]}}